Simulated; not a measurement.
{"series": "The cleavage of bcc crystals on (1 1 0), with H between sites, 1 in 4 cells", "what_changes": "the crystal", "about": "These values are gathered from the members' own records, and the series may have further members that aren't given here. A pair of members is compared in the methods that have both. The methods disagree on it if two put it in opposite orders, each by more than any stated margin, and it's otherwise too close to tell if one is within that margin. Signs are counted likewise. A percentage is null where the mean size is within the margin. Agreement between methods doesn't show that they're right.", "quantities": [{"quantity": "the change in the relaxed work of separation, in eV for each guest", "methods_and_checks": [{"for": ["Fe"], "about": "The work of separation is the energy to part the crystal at a cut, per unit area, and so is the sum of the two new faces' energies. The rigid one moves the two sides apart with no atom relaxed, and the traction is its slope with the opening. The relaxed work's change for each guest is the guest's energy on the new face less that in the crystal, which is the segregation energy in Rice and Wang's theory of embrittlement. A negative one weakens the crystal. The number of guests is fixed, as in a fast fracture, and every cell is neutral. PBEsol relaxed a member in VASP 6.6.1 (a patched build), and any other functional is a single point on its structures, strained to its own lattice but for HSE06 and r²SCAN+rVV10. On the cases calculated so far, the main method passed its check against published measurements, most of them taken from abstracts or at second hand: against hydrogen's measured heats of adsorption on metals, less those of solution, the sign was right in 16 of 16. The size was off by 27% (0.19 eV) at the median of 16, and typically 1.3 times the measured one, and the order was right in 96% of the pairs whose measurements differ by over 30%."}, {"for": ["Nb", "Mo"], "about": "The work of separation is the energy to part the crystal at a cut, per unit area, and so is the sum of the two new faces' energies. The rigid one moves the two sides apart with no atom relaxed, and the traction is its slope with the opening. The relaxed work's change for each guest is the guest's energy on the new face less that in the crystal, which is the segregation energy in Rice and Wang's theory of embrittlement. A negative one weakens the crystal. The number of guests is fixed, as in a fast fracture, and every cell is neutral. r²SCAN relaxed a member in VASP 6.6.1 (a patched build), and any other functional is a single point on its structures, strained to its own lattice but for HSE06 and r²SCAN+rVV10. On the cases calculated so far, the main method passed its check against published measurements, most of them taken from abstracts or at second hand: against hydrogen's measured heats of adsorption on metals, less those of solution, the sign was right in 16 of 16. The size was off by 27% (0.19 eV) at the median of 16, and typically 1.3 times the measured one, and the order was right in 96% of the pairs whose measurements differ by over 30%."}], "members": [{"member": "Fe", "PBEsol": -1.07, "r2SCAN": -0.9, "RPBE": -0.88, "r2SCAN+rVV10": -0.9}, {"member": "Nb", "r2SCAN": -0.52, "PBEsol": -0.5, "RPBE": -0.52, "r2SCAN+rVV10": -0.52}, {"member": "Mo", "r2SCAN": -1.4, "PBEsol": -1.36, "RPBE": -1.33, "r2SCAN+rVV10": -1.4}], "agreement": {"margin": 0.03, "all methods": {"on_each_member's_sign": {"agree": 3, "disagree": 0}, "on_each_pair's_order": {"agree": 3, "disagree": 0}}, "r2SCAN against PBEsol": {"on_each_member's_sign": {"agree": 3, "disagree": 0}, "on_each_pair's_order": {"agree": 3, "disagree": 0}, "mean_difference": 0.0367, "mean_absolute_difference_as_percent_of_the_mean_size": 7.8, "mean_absolute_difference_in_changes_between_members_as_percent_of_their_mean_size": 24.4}, "RPBE against PBEsol": {"on_each_member's_sign": {"agree": 3, "disagree": 0}, "on_each_pair's_order": {"agree": 3, "disagree": 0}, "mean_difference": 0.0667, "mean_absolute_difference_as_percent_of_the_mean_size": 8.2, "mean_absolute_difference_in_changes_between_members_as_percent_of_their_mean_size": 24.4}, "r2SCAN+rVV10 against PBEsol": {"on_each_member's_sign": {"agree": 3, "disagree": 0}, "on_each_pair's_order": {"agree": 3, "disagree": 0}, "mean_difference": 0.0367, "mean_absolute_difference_as_percent_of_the_mean_size": 7.8, "mean_absolute_difference_in_changes_between_members_as_percent_of_their_mean_size": 24.4}}}, {"quantity": "the change in the peak of the rigid traction, in per cent", "methods_and_checks": [{"for": ["Fe"], "about": "The work of separation is the energy to part the crystal at a cut, per unit area, and so is the sum of the two new faces' energies. The rigid one moves the two sides apart with no atom relaxed, and the traction is its slope with the opening. The relaxed work's change for each guest is the guest's energy on the new face less that in the crystal, which is the segregation energy in Rice and Wang's theory of embrittlement. A negative one weakens the crystal. The number of guests is fixed, as in a fast fracture, and every cell is neutral. PBEsol relaxed a member in VASP 6.6.1 (a patched build), and any other functional is a single point on its structures, strained to its own lattice but for HSE06 and r²SCAN+rVV10. On the cases calculated so far, the main method passed its check against published measurements, most of them taken from abstracts or at second hand: against hydrogen's measured heats of adsorption on metals, less those of solution, the sign was right in 16 of 16. The size was off by 27% (0.19 eV) at the median of 16, and typically 1.3 times the measured one, and the order was right in 96% of the pairs whose measurements differ by over 30%."}, {"for": ["Nb", "Mo"], "about": "The work of separation is the energy to part the crystal at a cut, per unit area, and so is the sum of the two new faces' energies. The rigid one moves the two sides apart with no atom relaxed, and the traction is its slope with the opening. The relaxed work's change for each guest is the guest's energy on the new face less that in the crystal, which is the segregation energy in Rice and Wang's theory of embrittlement. A negative one weakens the crystal. The number of guests is fixed, as in a fast fracture, and every cell is neutral. r²SCAN relaxed a member in VASP 6.6.1 (a patched build), and any other functional is a single point on its structures, strained to its own lattice but for HSE06 and r²SCAN+rVV10. On the cases calculated so far, the main method passed its check against published measurements, most of them taken from abstracts or at second hand: against hydrogen's measured heats of adsorption on metals, less those of solution, the sign was right in 16 of 16. The size was off by 27% (0.19 eV) at the median of 16, and typically 1.3 times the measured one, and the order was right in 96% of the pairs whose measurements differ by over 30%."}], "members": [{"member": "Fe", "PBEsol": -4.1, "r2SCAN": -0.3, "RPBE": -1.0, "r2SCAN+rVV10": -0.5}, {"member": "Nb", "r2SCAN": 7.7, "PBEsol": 7.3, "RPBE": 7.6, "r2SCAN+rVV10": 7.4}, {"member": "Mo", "r2SCAN": -8.5, "PBEsol": -7.5, "RPBE": -8.4, "r2SCAN+rVV10": -8.1}], "agreement": {"margin": 1.0, "all methods": {"on_each_member's_sign": {"agree": 2, "disagree": 0, "too_close_to_tell": 1}, "on_each_pair's_order": {"agree": 3, "disagree": 0}}, "r2SCAN against PBEsol": {"on_each_member's_sign": {"agree": 2, "disagree": 0, "too_close_to_tell": 1}, "on_each_pair's_order": {"agree": 3, "disagree": 0}, "mean_difference": 1.07, "mean_absolute_difference_as_percent_of_the_mean_size": 27.5, "mean_absolute_difference_in_changes_between_members_as_percent_of_their_mean_size": 32.4}, "RPBE against PBEsol": {"on_each_member's_sign": {"agree": 2, "disagree": 0, "too_close_to_tell": 1}, "on_each_pair's_order": {"agree": 3, "disagree": 0}, "mean_difference": 0.833, "mean_absolute_difference_as_percent_of_the_mean_size": 22.8, "mean_absolute_difference_in_changes_between_members_as_percent_of_their_mean_size": 27.0}, "r2SCAN+rVV10 against PBEsol": {"on_each_member's_sign": {"agree": 2, "disagree": 0, "too_close_to_tell": 1}, "on_each_pair's_order": {"agree": 3, "disagree": 0}, "mean_difference": 1.03, "mean_absolute_difference_as_percent_of_the_mean_size": 22.8, "mean_absolute_difference_in_changes_between_members_as_percent_of_their_mean_size": 28.4}}}]}